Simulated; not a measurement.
{"series": "The cleavage of fluorite-type CeO2", "what_changes": "the plane", "about": "These values are gathered from the members' own records, and the series may have further members that aren't given here. A pair of members is compared in the methods that have both. The methods disagree on it if two put it in opposite orders, each by more than any stated margin, and it's otherwise too close to tell if one is within that margin. Signs are counted likewise. A percentage is null where the mean size is within the margin. Agreement between methods doesn't show that they're right.", "quantities": [{"quantity": "the lowest relaxed work of separation, in J/m²", "methods_and_checks": ["The work of separation is the energy to part the crystal at a cut, per unit area, and so is the sum of the two new faces' energies. The rigid one moves the two sides apart with no atom relaxed, and the traction is its slope with the opening. r²SCAN relaxed a member in VASP 6.6.1 (a patched build), and any other functional is a single point on its structures, strained to its own lattice but for HSE06 and r²SCAN+rVV10. On the cases calculated so far, the main method missed its check against published measurements, most of them taken from abstracts or at second hand: Griffith's toughness was off by 31% (0.18 MPa√m) at the median of 37 measured planes of brittle crystals, and too low in 25, and the order was right in 92% of the pairs whose measurements differ by over 30%. The plane of lowest toughness was one that is seen to cleave most readily in 36 of 47 crystals."], "members": [{"member": "(1 1 1)", "r2SCAN": 1.716, "PBEsol": 1.604, "r2SCAN+rVV10": 2.13, "HSE06": 1.653}, {"member": "(1 0 0)", "note": "The wider slab's relaxation reaches its held middle, whose bonds changed by up to 6.7% and whose forces reach 0.5 eV/Å. So a thicker slab may give a lower work.", "r2SCAN": 3.16, "PBEsol": 3.02, "r2SCAN+rVV10": 3.7, "HSE06": 2.91}, {"member": "(1 1 0)", "note": "The wider slab's relaxation reaches its held middle, whose bonds changed by up to 4.0% and whose forces reach 0.6 eV/Å. So a thicker slab may give a lower work.", "r2SCAN": 2.21, "PBEsol": 2.08, "r2SCAN+rVV10": 2.66, "HSE06": 2.07}, {"member": "(3 1 1)", "r2SCAN": 2.74, "PBEsol": 2.64, "r2SCAN+rVV10": 3.24, "HSE06": 2.52}, {"member": "(2 1 1)", "note": "The clean slab's relaxation reaches its held middle, whose bonds changed by up to 4.6% and whose forces reach 0.4 eV/Å. So a thicker slab may give a lower work. Even in the plane's own cell, the clean faces are a reconstruction that the search found, and which may need heat to form. Relaxed as they were cut, their work without spin is 0.49 J/m², or 20%, higher.", "r2SCAN": 2.41, "PBEsol": 2.3, "r2SCAN+rVV10": 2.89, "HSE06": 2.22}], "agreement": {"margin": 0.03, "all methods": {"on_each_member's_sign": {"agree": 5, "disagree": 0}, "on_each_pair's_order": {"agree": 10, "disagree": 0}}, "PBEsol against r2SCAN": {"on_each_member's_sign": {"agree": 5, "disagree": 0}, "on_each_pair's_order": {"agree": 10, "disagree": 0}, "mean_difference": -0.118, "mean_absolute_difference_as_percent_of_the_mean_size": 4.8, "mean_absolute_difference_in_changes_between_members_as_percent_of_their_mean_size": 2.9}, "r2SCAN+rVV10 against r2SCAN": {"on_each_member's_sign": {"agree": 5, "disagree": 0}, "on_each_pair's_order": {"agree": 10, "disagree": 0}, "mean_difference": 0.477, "mean_absolute_difference_as_percent_of_the_mean_size": 19.5, "mean_absolute_difference_in_changes_between_members_as_percent_of_their_mean_size": 8.8}, "HSE06 against r2SCAN": {"on_each_member's_sign": {"agree": 5, "disagree": 0}, "on_each_pair's_order": {"agree": 10, "disagree": 0}, "mean_difference": -0.173, "mean_absolute_difference_as_percent_of_the_mean_size": 7.1, "mean_absolute_difference_in_changes_between_members_as_percent_of_their_mean_size": 13.3}}}, {"quantity": "the rigid work of separation, in J/m²", "methods_and_checks": ["The work of separation is the energy to part the crystal at a cut, per unit area, and so is the sum of the two new faces' energies. The rigid one moves the two sides apart with no atom relaxed, and the traction is its slope with the opening. r²SCAN relaxed a member in VASP 6.6.1 (a patched build), and any other functional is a single point on its structures, strained to its own lattice but for HSE06 and r²SCAN+rVV10. On the cases calculated so far, the main method missed its check against published measurements, most of them taken from abstracts or at second hand: Griffith's toughness was off by 31% (0.18 MPa√m) at the median of 37 measured planes of brittle crystals, and too low in 25, and the order was right in 92% of the pairs whose measurements differ by over 30%. The plane of lowest toughness was one that is seen to cleave most readily in 36 of 47 crystals."], "members": [{"member": "(1 1 1)", "r2SCAN": 1.734, "PBEsol": 1.621, "r2SCAN+rVV10": 2.16}, {"member": "(1 0 0)", "note": "The wider slab's relaxation reaches its held middle, whose bonds changed by up to 6.7% and whose forces reach 0.5 eV/Å. So a thicker slab may give a lower work.", "r2SCAN": 4.8, "PBEsol": 4.58, "r2SCAN+rVV10": 5.28}, {"member": "(1 1 0)", "note": "The wider slab's relaxation reaches its held middle, whose bonds changed by up to 4.0% and whose forces reach 0.6 eV/Å. So a thicker slab may give a lower work.", "r2SCAN": 2.98, "PBEsol": 2.81, "r2SCAN+rVV10": 3.41}, {"member": "(3 1 1)", "r2SCAN": 3.82, "PBEsol": 3.62, "r2SCAN+rVV10": 4.31}, {"member": "(2 1 1)", "note": "The clean slab's relaxation reaches its held middle, whose bonds changed by up to 4.6% and whose forces reach 0.4 eV/Å. So a thicker slab may give a lower work. Even in the plane's own cell, the clean faces are a reconstruction that the search found, and which may need heat to form. Relaxed as they were cut, their work without spin is 0.49 J/m², or 20%, higher.", "r2SCAN": 4.66, "PBEsol": 4.43, "r2SCAN+rVV10": 5.11}], "agreement": {"margin": 0.03, "all methods": {"on_each_member's_sign": {"agree": 5, "disagree": 0}, "on_each_pair's_order": {"agree": 10, "disagree": 0}}, "PBEsol against r2SCAN": {"on_each_member's_sign": {"agree": 5, "disagree": 0}, "on_each_pair's_order": {"agree": 10, "disagree": 0}, "mean_difference": -0.187, "mean_absolute_difference_as_percent_of_the_mean_size": 5.2, "mean_absolute_difference_in_changes_between_members_as_percent_of_their_mean_size": 3.6}, "r2SCAN+rVV10 against r2SCAN": {"on_each_member's_sign": {"agree": 5, "disagree": 0}, "on_each_pair's_order": {"agree": 10, "disagree": 0}, "mean_difference": 0.455, "mean_absolute_difference_as_percent_of_the_mean_size": 12.6, "mean_absolute_difference_in_changes_between_members_as_percent_of_their_mean_size": 2.3}}}, {"quantity": "the peak of the rigid traction, in GPa", "methods_and_checks": ["The work of separation is the energy to part the crystal at a cut, per unit area, and so is the sum of the two new faces' energies. The rigid one moves the two sides apart with no atom relaxed, and the traction is its slope with the opening. r²SCAN relaxed a member in VASP 6.6.1 (a patched build), and any other functional is a single point on its structures, strained to its own lattice but for HSE06 and r²SCAN+rVV10. On the cases calculated so far, the main method missed its check against published measurements, most of them taken from abstracts or at second hand: Griffith's toughness was off by 31% (0.18 MPa√m) at the median of 37 measured planes of brittle crystals, and too low in 25, and the order was right in 92% of the pairs whose measurements differ by over 30%. The plane of lowest toughness was one that is seen to cleave most readily in 36 of 47 crystals."], "members": [{"member": "(1 1 1)", "r2SCAN": 14.7, "PBEsol": 14.9, "r2SCAN+rVV10": 16.2}, {"member": "(1 0 0)", "note": "The wider slab's relaxation reaches its held middle, whose bonds changed by up to 6.7% and whose forces reach 0.5 eV/Å. So a thicker slab may give a lower work.", "r2SCAN": 34.6, "PBEsol": 34.3, "r2SCAN+rVV10": 36.0}, {"member": "(1 1 0)", "note": "The wider slab's relaxation reaches its held middle, whose bonds changed by up to 4.0% and whose forces reach 0.6 eV/Å. So a thicker slab may give a lower work.", "r2SCAN": 20.3, "PBEsol": 20.2, "r2SCAN+rVV10": 21.8}, {"member": "(3 1 1)", "r2SCAN": 26.8, "PBEsol": 26.5, "r2SCAN+rVV10": 28.3}, {"member": "(2 1 1)", "note": "The clean slab's relaxation reaches its held middle, whose bonds changed by up to 4.6% and whose forces reach 0.4 eV/Å. So a thicker slab may give a lower work. Even in the plane's own cell, the clean faces are a reconstruction that the search found, and which may need heat to form. Relaxed as they were cut, their work without spin is 0.49 J/m², or 20%, higher.", "r2SCAN": 26.0, "PBEsol": 25.6, "r2SCAN+rVV10": 27.5}], "agreement": {"margin": 0.3, "all methods": {"on_each_member's_sign": {"agree": 5, "disagree": 0}, "on_each_pair's_order": {"agree": 10, "disagree": 0}}, "PBEsol against r2SCAN": {"on_each_member's_sign": {"agree": 5, "disagree": 0}, "on_each_pair's_order": {"agree": 10, "disagree": 0}, "mean_difference": -0.18, "mean_absolute_difference_as_percent_of_the_mean_size": 1.1, "mean_absolute_difference_in_changes_between_members_as_percent_of_their_mean_size": 3.0}, "r2SCAN+rVV10 against r2SCAN": {"on_each_member's_sign": {"agree": 5, "disagree": 0}, "on_each_pair's_order": {"agree": 10, "disagree": 0}, "mean_difference": 1.48, "mean_absolute_difference_as_percent_of_the_mean_size": 6.0, "mean_absolute_difference_in_changes_between_members_as_percent_of_their_mean_size": 0.4}}}, {"quantity": "Griffith's toughness at its least, in MPa√m", "methods_and_checks": ["The work of separation is the energy to part the crystal at a cut, per unit area, and so is the sum of the two new faces' energies. The rigid one moves the two sides apart with no atom relaxed, and the traction is its slope with the opening. r²SCAN relaxed a member in VASP 6.6.1 (a patched build), and any other functional is a single point on its structures, strained to its own lattice but for HSE06 and r²SCAN+rVV10. On the cases calculated so far, the main method missed its check against published measurements, most of them taken from abstracts or at second hand: Griffith's toughness was off by 31% (0.18 MPa√m) at the median of 37 measured planes of brittle crystals, and too low in 25, and the order was right in 92% of the pairs whose measurements differ by over 30%. The plane of lowest toughness was one that is seen to cleave most readily in 36 of 47 crystals."], "members": [{"member": "(1 1 1)", "r2SCAN": 0.61}, {"member": "(1 0 0)", "note": "The wider slab's relaxation reaches its held middle, whose bonds changed by up to 6.7% and whose forces reach 0.5 eV/Å. So a thicker slab may give a lower work.", "r2SCAN": 0.87}, {"member": "(1 1 0)", "note": "The wider slab's relaxation reaches its held middle, whose bonds changed by up to 4.0% and whose forces reach 0.6 eV/Å. So a thicker slab may give a lower work.", "r2SCAN": 0.68}, {"member": "(3 1 1)", "r2SCAN": 0.78}, {"member": "(2 1 1)", "note": "The clean slab's relaxation reaches its held middle, whose bonds changed by up to 4.6% and whose forces reach 0.4 eV/Å. So a thicker slab may give a lower work. Even in the plane's own cell, the clean faces are a reconstruction that the search found, and which may need heat to form. Relaxed as they were cut, their work without spin is 0.49 J/m², or 20%, higher.", "r2SCAN": 0.72}]}]}